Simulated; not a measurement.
{"film": "amorphous In–Ga–Zn oxide (In:Ga:Zn = 1:1:2)", "defect": "an oxygen vacancy", "series": "Oxygen vacancies in amorphous In–Ga–Zn oxide (In:Ga:Zn = 1:1:2), from site to site", "method": "Plane-wave PAW DFT in our DFT code, at the one k-point (¼, ¼, ¼) and at the film's own fixed lattice. r²SCAN found the structures, with the middle of a smooth cutoff at 330 eV in the searches and then at 540 eV. HSE06, DD-PBE0 and HISS are single points at those structures, at 510 eV. DD-PBE0 has 1/ε∞ = 0.28 of exact exchange, by the film's calculated ε∞, and HISS is a double range-separated hybrid. An even number of electrons was relaxed without spin, and then tested for a lower magnetic state in r²SCAN, but in the hybrids only at saddles with a narrow gap. \"HSE06, relaxed\" is no single point, but has each structure converged again in HSE06. At each charge DFT relaxed starting structures about the site, and for a full shell that stayed there a learned potential proposed more. The lowest form at the site was taken, which needn't be the lowest in the cell. Where hops were searched, it then settled, step by step, into any lower minimum that it reaches with its electrons kept, either over less than 0.2 eV or, if that minimum is no hop away, by a way no higher than its lowest hop. Values are for the settled form unless they say otherwise. A vacancy lies at that O site of the perfect film which is left over when all O are matched to those by the least movement, so it can move while trapped electrons stay on some of the same metals. An ionised one often settles at another site, and its main level then includes that move. Annealing, which wasn't done, would let an ionised one find lower sites and the glass close up further about it, and so raise its levels. A hop moves an O or H by over 1.5 Å to another site, or changes what an H is bonded to. It keeps any trapped electrons at every minimum and saddle on its way, and in r²SCAN has a barrier back of at least 0.15 eV. Its barrier is r²SCAN's highest saddle over the start, with no zero-point energy or correction for images. Where it has several, those within 0.1 eV of that one were tested too, and some lower ones, as where its prefactor is large. Its rate adds the waiting time over any of them that lengthens the wait by a quarter or more in some method. An untested one may still be the slowest. A rate is along that one way, and counts no time in any minimum but the start. A hop's end may fall further. A single hop may be undone, so these aren't the activation energies of diffusion. Climbing-image nudged elastic bands (NEBs) ran towards the likeliest neighbouring minima. A saddle was sought at each hump, and any that converged was relaxed down both sides, until saddles, or NEBs with no hump, joined the two ends, or a few rounds had run. The lowest hops found are given, with each sort of end in turn. Rates are from harmonic transition-state theory with quantum modes and no thermal expansion, times Skodje and Truhlar's tunnelling factor for a parabolic barrier. A prefactor is one saddle's rate divided by exp(−barrier/kT), so it includes the zero-point energy, which the barrier leaves out. Every method's rate has r²SCAN's prefactor, in which any other mode within 15 cm⁻¹ of zero counts as 15. The modes are the whole cell's, at the lower cutoff. Structures and charges are r²SCAN's. In, Ga and Zn count as bonded to O within 2.65, 2.35 and 2.5 Å, and to H within 2.45, 2.2 and 2.25. A bond to O is broken or made if it passes that by 0.15 Å on both sides. Coordinates are in Å from the O, the vacant site, the H or the middle of two H.", "film's_making": "The film is modelled by 8 cubic, periodic and stoichiometric cells of 162 atoms, with no surface and no hydrogen of their own. A learned potential cooled each from a melt, at 30 K/ps from 1,900 to 700 K, at no pressure. Most compositions were cooled more slowly, but those like this one then tend to crystallise. r²SCAN relaxed the cells to zero pressure, though a cube keeps a shear stress of about 1 GPa, and aged them: it put a vacancy (neutral, and +2) or a proton at each O, or a hydride beside each metal atom, relaxed, undid that and relaxed again, and kept any form that was over 0.04 eV lower with no O–O or metal–metal bond. A wider search can still find lower ones. A sputtered or ALD film isn't made so, and its structure may differ.", "known_errors": "At 34 sites r²SCAN's search was repeated with twice the effort and another seed. Of their 50 lowest barriers, 37 stayed within 0.05 eV. The rest moved by a median of 24%, and three several-fold, mostly as the defect began in another form. At the full cutoff and with opposite finite differences, 12 hops' r²SCAN prefactors moved by 0.08 of a decade (root mean square; 20%), but the harmonic approximation itself wasn't tested. Converged again in cells eight times as large, in r²SCAN at the lower cutoff, 61 barriers moved by 0.10 eV (root mean square; 12% of their mean), and most where the defect rearranges the film widely. Nine more had saddles whose filled level lay over r²SCAN's conduction edge or within 0.3 eV of it, and at least four of those ionised. Even with their electrons kept at the defect, the nine fell by 25% on average (17% in HSE06 at those structures), and two by over 75%. At the same structures, 31 r²SCAN barriers differed in VASP by 0.05 eV (root mean square; 6%). Against the RPA at the same structures, 36 barriers of defects with H were on average 12% lower in r²SCAN, and 7 to 8% in HSE06 and DD-PBE0, while HISS's scattered by 12%. For 24 of bare vacancies, the root mean square difference was 5% in HSE06 and DD-PBE0, 10% in r²SCAN and 14% in HISS. ", "lab_check": "We found no measured barrier or rate that is known to be this defect's, so these values are unchecked. Models of films' anneals and transistors' drift that were built on like calculations have missed their tests against measurements.", "cell": {"atoms": "In18 Ga18 Zn36 O90", "side_Å": 12.91, "film's_density_g/cm³": 5.67}, "site": "cell 7, site 139 (GaZn3), an O that was chosen at random, apart from its cell's others", "charges": [{"charge": "+2", "start": {"vacant_O_site_in_the_perfect_film": {"its_metals_(and_how_many_O_each_has)": "Ga at 1.83 Å (4 O), Zn at 1.95 Å (4 O), Zn at 1.97 Å (4 O), Zn at 2.05 Å (4 O)", "Bader_charge_e": -1.31, "electron's_potential_energy_over_the_mean_at_O_eV": -0.23}}, "search": "11 relaxations at neighbouring places, 22 NEBs and 16 saddles", "hops": [{"hop": "the vacancy moves", "saddles_on_the_way": 2, "film's_change": {"furthest_move": "O by 2.60 Å", "move_over_0.5_Å": "2 O and 1 Ga", "bonds_broken": "3 In–O and 1 Zn–O", "bonds_made": "5 Zn–O"}, "saddle": {"its_unstable_mode_moves_most": "O", "moving_O's_metals": "Ga at 1.81 Å (4 O), Zn at 1.99 Å (4 O), Zn at 2.41 Å (4 O)", "atoms_within_3.5_Å_of_the_moving_O_xyz": "O 0.00 0.00 0.00; Ga -1.41 -1.13 -0.03; Zn -0.66 1.87 0.02; Zn -0.24 0.01 2.40; Zn 1.14 0.57 -2.21; O -1.44 1.45 1.79; O 2.58 0.73 -1.01; O -1.03 -2.31 -1.46; O -3.03 -0.32 0.08; O -1.15 -2.65 1.10; In 0.65 -3.10 0.01; O 0.52 3.27 -0.51; O 2.33 -2.41 -0.86", "imaginary_wavenumber_cm⁻¹": 147}, "end": {"metals_about_the_emptied_site": "In4"}, "end_over_the_start_eV": {"r²SCAN": -0.99, "HSE06": -1.04, "DD-PBE0": -1.06, "HISS": -1.13, "HSE06, relaxed": -1.05}, "barrier_eV": {"r²SCAN": 0.29, "HSE06": 0.35, "DD-PBE0": 0.37, "HISS": 0.42, "HSE06, relaxed": 0.35}, "barrier's_range_across_methods": {"eV": 0.13, "percent_of_their_mean": 38}, "zero-point_change_eV": -0.04, "other_saddles_that_slow_it": [{"over_r²SCAN's_highest_eV": {"r²SCAN": -0.11, "HSE06": -0.11, "DD-PBE0": -0.12, "HISS": -0.11}, "imaginary_wavenumber_cm⁻¹": 108, "zero-point_change_eV": -0.02, "prefactor_THz": {"100 °C": 3.4, "250 °C": 3.1, "400 °C": 3.0}}], "rates": {"100 °C": {"prefactor_THz": 20.0, "log10_of_the_rate_per_second": {"r²SCAN": 9.3, "HSE06": 8.5, "DD-PBE0": 8.3, "HISS": 7.5, "HSE06, relaxed": 8.5}, "range_in_decades": 1.8}, "250 °C": {"prefactor_THz": 18.0, "log10_of_the_rate_per_second": {"r²SCAN": 10.3, "HSE06": 9.7, "DD-PBE0": 9.5, "HISS": 9.0, "HSE06, relaxed": 9.7}, "range_in_decades": 1.3}, "400 °C": {"prefactor_THz": 17.0, "log10_of_the_rate_per_second": {"r²SCAN": 10.8, "HSE06": 10.3, "DD-PBE0": 10.2, "HISS": 9.8, "HSE06, relaxed": 10.3}, "range_in_decades": 1.0}}, "notes": ["Its rates count the other saddle given too, while the barrier and the prefactor beside them are those of r²SCAN's highest alone. A height over it is from single points at both saddles, as the search left them, with spin tested only at a narrow gap. Relaxed HSE06 takes HSE06's."]}, {"hop": "the vacancy moves", "saddles_on_the_way": 2, "at_the_highest": "a rearrangement on the way", "film's_change": {"furthest_move": "O by 2.62 Å", "move_over_0.5_Å": "2 O, 2 Zn and 1 Ga", "bonds_broken": "2 In–O, 1 Ga–O and 1 Zn–O", "bonds_made": "1 In–O, 1 Ga–O and 4 Zn–O"}, "saddle": {"its_unstable_mode_moves_most": "Ga", "moving_O's_metals": "Zn at 1.88 Å (4 O), Zn at 1.94 Å (4 O), Zn at 1.96 Å (4 O)", "atoms_within_3.5_Å_of_the_moving_O_xyz": "O 0.00 0.00 0.00; Zn 1.54 1.01 0.38; Zn -1.59 1.00 -0.50; Zn -0.65 -1.57 -0.98; Ga -0.70 -1.37 2.13; O -0.51 -2.53 0.70; O -2.70 -0.70 -0.61; O -1.25 2.69 0.56; O 1.58 2.31 -1.20; Zn -0.44 2.13 2.23; O 0.97 -1.07 2.78; O -2.29 -0.51 2.21; Zn 0.34 1.81 -2.70; O -1.57 1.77 -2.26; O 3.22 0.57 1.08; O 1.21 2.89 1.54", "imaginary_wavenumber_cm⁻¹": 93}, "end": {"metals_about_the_emptied_site": "In2Zn2"}, "end_over_the_start_eV": {"r²SCAN": 0.36, "HSE06": 0.37, "DD-PBE0": 0.37, "HISS": 0.4, "HSE06, relaxed": 0.37}, "barrier_eV": {"r²SCAN": 0.89, "HSE06": 0.96, "DD-PBE0": 0.98, "HISS": 1.08, "HSE06, relaxed": 0.97}, "barrier's_range_across_methods": {"eV": 0.19, "percent_of_their_mean": 20}, "zero-point_change_eV": -0.04, "other_saddles_that_slow_it": [{"over_r²SCAN's_highest_eV": {"r²SCAN": -0.08, "HSE06": -0.11, "DD-PBE0": -0.11, "HISS": -0.12}, "imaginary_wavenumber_cm⁻¹": 45, "zero-point_change_eV": -0.04, "prefactor_THz": {"100 °C": 21.0, "250 °C": 19.0, "400 °C": 19.0}}], "rates": {"100 °C": {"prefactor_THz": 26.0, "log10_of_the_rate_per_second": {"r²SCAN": 1.4, "HSE06": 0.4, "DD-PBE0": 0.1, "HISS": -1.1, "HSE06, relaxed": 0.4}, "range_in_decades": 2.6}, "250 °C": {"prefactor_THz": 23.0, "log10_of_the_rate_per_second": {"r²SCAN": 4.8, "HSE06": 4.1, "DD-PBE0": 3.9, "HISS": 3.0, "HSE06, relaxed": 4.0}, "range_in_decades": 1.8}, "400 °C": {"prefactor_THz": 22.0, "log10_of_the_rate_per_second": {"r²SCAN": 6.6, "HSE06": 6.1, "DD-PBE0": 5.9, "HISS": 5.2, "HSE06, relaxed": 6.0}, "range_in_decades": 1.4}}, "notes": ["Its rates count the other saddle given too, while the barrier and the prefactor beside them are those of r²SCAN's highest alone. A height over it is from single points at both saddles, as the search left them, with spin tested only at a narrow gap. Relaxed HSE06 takes HSE06's."]}, {"hop": "the vacancy moves", "saddles_on_the_way": 1, "film's_change": {"furthest_move": "O by 1.76 Å", "move_over_0.5_Å": "2 O, 3 Zn and 1 Ga", "bonds_broken": "1 Ga–O and 1 Zn–O", "bonds_made": "1 Ga–O and 2 Zn–O"}, "saddle": {"its_unstable_mode_moves_most": "O", "moving_O's_metals": "Zn at 1.84 Å (3 O), Zn at 1.90 Å (3 O), Zn at 2.02 Å (4 O)", "atoms_within_3.5_Å_of_the_moving_O_xyz": "O 0.00 0.00 0.00; Zn -1.10 -0.95 -1.13; Zn 0.70 0.01 1.77; Zn 1.01 1.65 -0.59; O 1.80 1.45 1.19; Zn 2.42 -1.19 -0.76; O 2.26 0.46 -1.78; O -0.89 -0.05 -2.80; Ga -2.61 1.50 0.34; O -1.75 -2.24 1.70; O -2.76 0.74 1.91; Zn 0.97 0.05 -3.30; O -0.06 -0.58 3.40; O -3.25 0.58 -1.09", "imaginary_wavenumber_cm⁻¹": 167}, "end": {"metals_about_the_emptied_site": "GaZn3"}, "end_over_the_start_eV": {"r²SCAN": 0.42, "HSE06": 0.43, "DD-PBE0": 0.42, "HISS": 0.41, "HSE06, relaxed": 0.39}, "barrier_eV": {"r²SCAN": 0.97, "HSE06": 1.03, "DD-PBE0": 1.04, "HISS": 1.07, "HSE06, relaxed": 1.02}, "barrier's_range_across_methods": {"eV": 0.1, "percent_of_their_mean": 9}, "zero-point_change_eV": -0.01, "rates": {"100 °C": {"prefactor_THz": 11.0, "log10_of_the_rate_per_second": {"r²SCAN": -0.1, "HSE06": -0.8, "DD-PBE0": -1.0, "HISS": -1.4, "HSE06, relaxed": -0.8}, "range_in_decades": 1.3}, "250 °C": {"prefactor_THz": 11.0, "log10_of_the_rate_per_second": {"r²SCAN": 3.7, "HSE06": 3.2, "DD-PBE0": 3.1, "HISS": 2.7, "HSE06, relaxed": 3.2}, "range_in_decades": 0.9}, "400 °C": {"prefactor_THz": 11.0, "log10_of_the_rate_per_second": {"r²SCAN": 5.8, "HSE06": 5.4, "DD-PBE0": 5.3, "HISS": 5.0, "HSE06, relaxed": 5.4}, "range_in_decades": 0.7}}}]}, {"charge": "0", "start": {"vacant_O_site_in_the_perfect_film": {"its_metals_(and_how_many_O_each_has)": "Ga at 1.83 Å (4 O), Zn at 1.95 Å (4 O), Zn at 1.97 Å (4 O), Zn at 2.05 Å (4 O)", "Bader_charge_e": -1.31, "electron's_potential_energy_over_the_mean_at_O_eV": -0.23}, "trapped_electrons": {"of_the_highest_filled_level": "Ga with 3 O has 14% (and gains 0.72 e), Zn with 3 O has 11% (and gains 0.27 e), Zn with 3 O has 11% (and gains 0.27 e)", "closest_of_those_metals": "Ga–Zn at 2.57 Å, against 3.13 in the perfect film"}}, "search": "12 relaxations at neighbouring places, 11 NEBs and 11 saddles", "ionising": "It can give electrons to the conduction band. In r²SCAN the lowest such way found has its top 0.90 eV over the start. That is only an upper bound, and has no rate, since the band lies well over its true edge at this k-point. That way is lower than any hop that was found at this charge, so in r²SCAN it would probably ionise first.", "hops": [{"hop": "the vacancy moves", "saddles_on_the_way": 1, "film's_change": {"furthest_move": "O by 3.04 Å", "move_over_0.5_Å": "2 O and 1 Zn", "bonds_broken": "2 In–O and 1 Ga–O", "bonds_made": "1 Ga–O and 2 Zn–O"}, "saddle": {"its_unstable_mode_moves_most": "O", "moving_O's_metals": "Ga at 1.86 Å (4 O), Zn at 1.92 Å (4 O), Zn at 1.99 Å (4 O), In at 2.52 Å (4 O)", "atoms_within_3.5_Å_of_the_moving_O_xyz": "O 0.00 0.00 0.00; Ga 1.83 -0.33 -0.04; Zn -1.05 1.06 1.20; Zn -1.19 -1.20 -1.05; In 0.60 0.98 -2.24; O 1.88 -2.16 0.25; Zn 0.24 -2.83 0.91; O -0.71 -0.69 -2.88; O -1.41 -2.77 -0.05; O 2.70 0.15 1.58; O -2.67 0.14 1.83; O -3.00 -0.35 -1.18; O -1.26 1.98 -2.25; O -0.07 1.72 2.77; O -1.57 2.85 0.56", "imaginary_wavenumber_cm⁻¹": 70}, "end": {"trapped_electrons": {"of_the_highest_filled_level": "In with 4 O has 18% (and gains 0.70 e), Ga with 3 O has 14% (and gains 0.49 e)", "closest_of_those_metals": "In–Ga at 2.65 Å, against 2.98 in the perfect film"}, "metals_about_the_emptied_site": "InGaZn"}, "end_over_the_start_eV": {"r²SCAN": 0.07, "HSE06": 0.03, "DD-PBE0": 0.0, "HISS": -0.06, "HSE06, relaxed": 0.03}, "barrier_eV": {"r²SCAN": 2.32, "HSE06": 2.39, "DD-PBE0": 2.46, "HISS": 2.65}, "barrier's_range_across_methods": {"eV": 0.33, "percent_of_their_mean": 13}, "zero-point_change_eV": -0.02, "rates": {"100 °C": {"prefactor_THz": 91.0, "log10_of_the_rate_per_second": {"HSE06": -18.3, "DD-PBE0": -19.3, "HISS": -21.8}, "range_in_decades": 3.5}, "250 °C": {"prefactor_THz": 95.0, "log10_of_the_rate_per_second": {"HSE06": -9.1, "DD-PBE0": -9.8, "HISS": -11.5}, "range_in_decades": 2.5}, "400 °C": {"prefactor_THz": 96.0, "log10_of_the_rate_per_second": {"HSE06": -3.9, "DD-PBE0": -4.5, "HISS": -5.8}, "range_in_decades": 1.9}}, "notes": ["At the saddle, in r²SCAN, the highest filled level lies over the conduction edge or within 0.3 eV of it, so in a larger cell the band may take its electrons.", "At the saddle, a run in relaxed HSE06 failed."]}]}], "note_on_the_runs": "A run of rough relaxations has up to four, with the time of all and the steps of the longest.", "run_times": ["rough r²SCAN relaxations of a search, in our DFT code, 6 runs (161 atoms): 203 to 395 s each on 8 vCPUs (AMD EPYC).", "rough r²SCAN bands, with their saddles and descents, in our DFT code, 33 runs (161 atoms): 143 to 1,372 s each on 8 vCPUs (AMD EPYC).", "r²SCAN saddle search and single point, in our DFT code, 5 runs (161 atoms): 196 to 302 s each on 8 vCPUs (AMD EPYC).", "single points in HSE06, DD-PBE0, HISS, with the search for lower states, in our DFT code, 8 runs (161 atoms): 38 to 92 s each on one H200.", "HSE06 saddle search and single point, in our DFT code, 3 runs (161 atoms): 26 to 30 s each on one H200.", "r²SCAN relaxation and single point, in our DFT code, 4 runs (161 atoms): 158 to 222 s each on 8 vCPUs (AMD EPYC).", "HSE06 relaxation and single point, in our DFT code, 4 runs (161 atoms): 20 to 30 s each on one H200.", "the whole cell's rough r²SCAN force constants, by finite differences, in our DFT code, 6 runs (161 atoms): 150 to 180 s each on one H200.", "the whole cell's rough r²SCAN force constants, by finite differences, in our DFT code, 2 runs (161 atoms): 160 s each on one H100.", "single points in r²SCAN, HSE06, DD-PBE0, HISS, with the search for lower states, in our DFT code, 4 runs (161 atoms): 40 to 49 s each on one H100."]}